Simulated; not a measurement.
{"material": "I-42d CuAlS₂(110) on P-3m1 BaMg₂As₂(0001)", "family": "junctions of semiconductors and insulators", "design": {"substrate": "BaMg2As2", "film": "CuAlS2", "fit": 1}, "method": "One abrupt interface between two stoichiometric slabs in vacuum, at 0 K, with the film strained to the substrate. Indices are on the axes of each space group's standard setting. Each crystal was relaxed beforehand in r²SCAN+rVV10 in VASP. The learned potential PET-MAD ranked its faces and endings, and with D3 chose the arrangement, and but for magnetic metals and some other magnets set the film's thinning and inner displacements and each slab's far face, which DFT holds as they are. r²SCAN+rVV10 in our DFT code (PAW, 480 eV, dipole correction) relaxed up to 6 Å on each side of the interface, and the same atoms of each slab alone, for up to three pairs of endings. The values are those of the pair with the highest work of separation less the cost of its two cuts, which is the potential's less what the bare slabs gain in DFT. Band edges are those of the unstrained bulk crystals in HSE06, plus any spin–orbit shift from r²SCAN in VASP, lined up by the atoms' potentials in each slab's middle, and followed to the interface along any field there.", "check_against_measurements": {"summary": "The valence offsets were compared with published measurements on 103 pairs, whatever face was measured, and the conduction offsets on 40, many of them derived from measured gaps. They were 0.91 and 0.93 eV off (root mean square). Half of the valence offsets were within 0.38 eV, but 19 missed by over 1 eV, and the worst by 3.9 eV. Sorted afterwards, those with a face that is said to be made neutral by a partly filled plane, or with a warning of a field, did no better than predicting no change, and those with a gap of over 6 eV were about 1.2 eV off. The work and the dipole are unchecked. About a fifth of the library was added after this comparison: most of its magnets, ordered alloys and semimetals, every crystal of over 24 atoms, and those with Pr, Nd or a noble gas.", "properties": {"valence offset": {"bar": "missed, with a mean error in a change of 0.92 eV, against a bar of 0.35 and 1.76 for predicting no change", "least_change_taken_as_resolved": "0.95 eV"}, "conduction offset": {"bar": "missed, with a mean error in a change of 0.70 eV, against a bar of 0.35 and 1.42 for predicting no change", "least_change_taken_as_resolved": "0.95 eV"}}}, "known_limit": "Our DFT code often warns that a k-mesh, which is shifted off Γ, lacks the crystal's symmetry. For 107 bulk crystals with that warning, the HSE06 gaps were within 0.1 eV of VASP's. Its effect on the slabs is untested.", "warnings": ["Nothing tests how far the two crystals would react in time, or whether this interface could be grown. Other faces, endings or oxygen contents can give very different values."], "substrate": {"formula": "BaMg2As2", "space_group": "P-3m1", "lattice_lengths_A": [4.468, 4.468, 7.729], "face": "(0001)", "cells_in_the_ending": 1, "outer_planes_before_relaxing": "Mg, As at 0.8 Å, Ba at 2.9 Å", "on_the_relaxed_bare_face": "each element's outermost atom lies at a depth of 0.0 Å for Mg, 0.6 Å for As and 2.8 Å for Ba", "hse06_gap_eV": 1.57, "r2scan_rvv10_gap_without_spin_orbit_coupling_eV": 1.4, "spin_orbit_coupling_included": true, "bare_ionisation_energy_eV": 4.26, "bare_electron_affinity_eV": 2.69}, "film": {"formula": "CuAlS2", "space_group": "I-42d", "lattice_lengths_A": [5.277, 5.277, 10.446], "face": "(110)", "cells_in_the_ending": 1, "outer_planes_before_relaxing": "CuAlS₂, CuAlS₂ at 1.9 Å", "on_the_relaxed_bare_face": "each element's outermost atom lies at a depth of 0.0 Å for S, 0.8 Å for Cu and 0.9 Å for Al", "note": "The lattice lengths are the unstrained crystal's, and the bare levels the strained film's.", "hse06_gap_eV": 3.14, "r2scan_rvv10_gap_without_spin_orbit_coupling_eV": 2.24, "spin_orbit_coupling_included": true, "bare_ionisation_energy_eV": 6.41, "bare_electron_affinity_eV": 3.28}, "fit": "3 cells of CuAlS₂(110) on 7 of BaMg₂As₂(0001), with [1-10] along [1-100], in 121.0 Å² and 225 atoms; the film is strained by +3.7% and −0.2% in the plane and −0.9% along its normal", "values": {"valence_offset_eV": -0.41, "conduction_offset_eV": 1.15, "work_of_separation_J_per_m2": 0.9, "shortest_distance_across_A": 2.36, "interface_dipole_eV": 1.74, "alignment": "straddling (type I), with the lower conduction edge in BaMg₂As₂ and the higher valence edge in BaMg₂As₂"}, "standard_errors": {}, "definitions": {"valence_offset_eV": "The film's valence edge less the substrate's.", "conduction_offset_eV": "The film's conduction edge less the substrate's.", "work_of_separation_J_per_m2": "The energy to part the interface into two relaxed slabs, with the film still strained.", "shortest_distance_across_A": "The shortest distance between an atom of the substrate and one of the film.", "interface_dipole_eV": "How far joining raises the film's levels against the substrate's, from where a common vacuum level puts them."}, "search": ["the learned potential PET-MAD, with D3's dispersion, relaxed 32 placings, and has a work of separation of 0.92 J/m² for this one", "BaMg₂As₂ ends, before relaxing and in one cell of its face, in Mg, As at 0.8 Å, Ba at 2.9 Å", "CuAlS₂ ends, before relaxing and in one cell of its face, in CuAlS₂, CuAlS₂ at 1.9 Å"], "other_endings": [], "bonding": "shortest distance across 2.36 Å (S–Mg, the film's atom first); contacts within 1.17 times their covalent radii and 0.7 Å of both atoms' shortest: S–Mg 5.8 per nm² at 2.36–2.69 Å, Al–As 2.5 per nm² at 2.45–2.60 Å, Cu–As 1.7 per nm² at 2.49–2.52 Å, Cu–Mg 4.1 per nm² at 2.78–3.08 Å, Al–Mg 0.8 per nm² at 2.96 Å", "structure": {"cell_A": [[0.0, 7.739, 0.0], [-15.638, -3.869, 0.0], [0.0, 0.0, 53.76]], "symbols": "Mg As Ba As Mg Mg As Ba As Mg Mg As Ba As Mg Mg As Ba As Mg Mg As Ba As Mg Mg As Ba As Mg Mg As Ba As Mg Mg As Ba As Mg Mg As Ba As Mg Mg As Ba As Mg Mg As Ba As Mg Mg As Ba As Mg Mg As Ba As Mg Mg As Ba As Mg Mg As Ba As Mg Mg As Ba As Mg Mg As Ba As Mg Mg As Ba As Mg Mg As Ba As Mg Mg As Ba As Mg Mg As Ba As Mg S Cu Al S S Cu Al S S Cu Al S S Cu Al S S Cu Al S S Cu Al S S Cu Al S S Cu Al S S Cu Al S S Cu Al S S Cu Al S S Cu Al S S Cu Al S S Cu Al S S Cu Al S S Cu Al S S Cu Al S S Cu Al S S Cu Al S S Cu Al S S Cu Al S S Cu Al S S Cu Al S S Cu Al S S Cu Al S S Cu Al S S Cu Al S S Cu Al S S Cu Al S S Cu Al S", "substrate_atoms": 105, "positions_from_the_learned_potential_A": [[-11.17, 1.29, 6.85], [-13.41, 2.58, 7.42], [-13.4, 0.0, 9.62], [-11.17, 1.29, 11.73], [-13.4, 2.58, 12.53], [-11.17, 1.29, 14.42], [-13.4, 2.58, 15.22], [-13.4, -0.0, 17.34], [-11.17, 1.29, 19.46], [-13.4, 2.58, 20.26], [-11.17, 1.29, 22.15], [-13.4, 2.58, 22.95], [-13.4, 0.03, 25.0], [-11.08, 1.3, 27.42], [-13.28, 2.76, 27.85], [-6.71, 1.29, 6.85], [-8.94, 2.58, 7.42], [-8.93, 0.0, 9.62], [-6.7, 1.29, 11.73], [-8.94, 2.58, 12.53], [-6.7, 1.29, 14.42], [-8.94, 2.58, 15.22], [-8.94, -0.0, 17.34], [-6.7, 1.29, 19.46], [-8.94, 2.58, 20.26], [-6.7, 1.29, 22.15], [-8.94, 2.58, 22.95], [-8.99, -0.06, 25.14], [-6.33, 1.22, 27.67], [-8.64, 2.52, 28.01], [-8.94, 5.16, 6.85], [-11.17, -1.29, 7.42], [-11.17, 3.87, 9.62], [-8.94, 5.16, 11.73], [-11.17, -1.29, 12.53], [-8.94, 5.16, 14.42], [-11.17, -1.29, 15.22], [-11.17, 3.87, 17.34], [-8.94, 5.16, 19.46], [-11.17, -1.29, 20.26], [-8.94, 5.16, 22.15], [-11.17, -1.29, 22.95], [-11.15, 3.83, 25.04], [-9.15, 5.07, 27.3], [-11.94, -1.03, 28.2], [-2.24, 1.29, 6.85], [-4.47, 2.58, 7.42], [-4.47, 0.0, 9.62], [-2.23, 1.29, 11.73], [-4.47, 2.58, 12.53], [-2.23, 1.29, 14.42], [-4.47, 2.58, 15.22], [-4.47, -0.0, 17.34], [-2.23, 1.29, 19.46], [-4.47, 2.58, 20.26], [-2.23, 1.29, 22.15], [-4.47, 2.58, 22.95], [-4.46, 0.02, 25.06], [-2.11, 1.34, 26.92], [-4.09, 2.76, 27.74], [-4.47, 5.16, 6.85], [-6.71, -1.29, 7.42], [-6.7, 3.87, 9.62], [-4.47, 5.16, 11.73], [-6.7, -1.29, 12.53], [-4.47, 5.16, 14.42], [-6.7, -1.29, 15.22], [-6.7, 3.87, 17.34], [-4.47, 5.16, 19.46], [-6.7, -1.29, 20.26], [-4.47, 5.16, 22.15], [-6.7, -1.29, 22.95], [-6.72, 3.86, 25.09], [-4.61, 5.22, 27.15], [-6.92, -1.38, 28.16], [-13.41, -2.58, 6.85], [-0.0, 2.58, 7.42], [-15.64, -3.86, 9.62], [-13.4, -2.58, 11.73], [0.0, 2.58, 12.53], [-13.4, -2.58, 14.42], [0.0, 2.58, 15.22], [0.0, 0.0, 17.34], [-13.4, -2.58, 19.46], [0.0, 2.58, 20.26], [-13.4, -2.58, 22.15], [0.0, 2.58, 22.95], [-0.01, 7.71, 25.0], [-13.42, -2.59, 26.79], [-15.54, -1.4, 27.82], [-0.0, 5.16, 6.85], [-2.24, 6.45, 7.42], [-2.23, 3.87, 9.62], [0.0, 5.16, 11.73], [-2.23, 6.45, 12.53], [0.0, 5.16, 14.42], [-2.23, 6.45, 15.22], [-2.23, 3.87, 17.34], [0.0, 5.16, 19.46], [-2.23, 6.45, 20.26], [0.0, 5.16, 22.15], [-2.23, 6.45, 22.95], [-2.21, 3.93, 25.03], [-0.12, 5.21, 27.46], [-2.44, 6.69, 27.99], [-11.4, 1.11, 46.91], [-1.83, 6.97, 46.08], [-1.77, 2.9, 46.01], [-0.93, 4.91, 46.57], [-14.07, 3.1, 44.79], [-5.12, 5.1, 44.92], [-15.24, 1.15, 44.77], [-14.04, -0.8, 44.71], [-0.95, 5.02, 42.92], [-2.22, 3.06, 42.97], [-2.24, 6.9, 42.92], [-11.41, 1.08, 42.88], [-13.98, -0.85, 41.09], [-15.25, 1.11, 41.07], [-4.83, 4.99, 41.06], [-13.99, 3.09, 41.04], [-11.38, 1.15, 39.24], [-2.21, 6.92, 39.21], [-2.22, 3.05, 39.21], [-0.95, 4.95, 39.19], [-13.98, 3.02, 37.39], [-4.82, 4.98, 37.37], [-15.25, 1.12, 37.36], [-13.99, -0.78, 37.34], [-0.96, 5.02, 35.54], [-2.21, 3.05, 35.51], [-2.22, 6.92, 35.51], [-11.37, 1.08, 35.49], [-14.0, -0.82, 33.69], [-15.29, 1.16, 33.6], [-4.84, 4.99, 33.64], [-13.96, 3.1, 33.63], [-11.41, 1.09, 31.81], [-2.25, 6.9, 31.86], [-2.28, 3.05, 31.81], [-1.0, 4.95, 31.67], [-14.03, 3.08, 30.17], [-14.91, -2.61, 30.53], [-15.25, 1.14, 29.85], [-13.94, -0.72, 29.89], [-6.19, 4.98, 46.91], [-12.25, -0.77, 46.08], [-12.2, 2.9, 46.01], [-11.35, 4.91, 46.57], [-8.85, -0.77, 44.79], [-15.55, -2.64, 44.92], [-10.02, 5.02, 44.77], [-8.83, 3.07, 44.71], [-11.37, -2.72, 42.92], [-12.64, 3.06, 42.97], [-12.66, -0.84, 42.92], [-6.2, 4.95, 42.88], [-8.77, 3.02, 41.09], [-10.03, 4.98, 41.07], [-15.25, -2.75, 41.06], [-8.78, -0.78, 41.04], [-6.17, 5.02, 39.24], [-12.64, -0.82, 39.21], [-12.65, 3.05, 39.21], [-11.37, -2.79, 39.19], [-8.77, -0.85, 37.39], [-15.25, -2.76, 37.37], [-10.04, 4.99, 37.36], [-8.78, 3.09, 37.34], [-11.38, -2.72, 35.54], [-12.64, 3.05, 35.51], [-12.65, -0.81, 35.51], [-6.16, 4.95, 35.49], [-8.84, 3.04, 33.76], [-10.14, 4.98, 33.55], [-15.24, -2.74, 33.67], [-8.83, -0.82, 33.71], [-6.15, 5.04, 31.79], [-12.65, -0.91, 31.84], [-12.52, 3.08, 31.85], [-11.3, -2.74, 31.53], [-8.65, -0.78, 30.09], [-10.26, 1.07, 29.75], [-9.59, 4.89, 29.8], [-8.81, 2.91, 30.33], [-0.97, 1.11, 46.91], [-7.04, 3.1, 46.08], [-6.98, -0.96, 46.01], [-6.14, 1.04, 46.57], [-3.64, 3.1, 44.79], [-10.34, 1.23, 44.92], [-4.81, 1.15, 44.77], [-3.62, -0.8, 44.71], [-6.16, 1.15, 42.92], [-7.43, -0.81, 42.97], [-7.45, 3.03, 42.92], [-0.98, 1.08, 42.88], [-3.55, -0.85, 41.09], [-4.82, 1.11, 41.07], [-10.04, 1.12, 41.06], [-3.56, 3.09, 41.04], [-0.96, 1.15, 39.24], [-7.43, 3.05, 39.21], [-7.43, -0.81, 39.21], [-6.16, 1.08, 39.19], [-3.55, 3.02, 37.39], [-10.03, 1.11, 37.37], [-4.83, 1.12, 37.36], [-3.56, -0.78, 37.34], [-6.17, 1.15, 35.54], [-7.43, -0.82, 35.51], [-7.43, 3.05, 35.51], [-0.95, 1.08, 35.49], [-3.57, -0.85, 33.72], [-4.77, 1.13, 33.71], [-10.05, 1.11, 33.65], [-3.55, 3.1, 33.67], [-1.03, 1.14, 31.89], [-7.32, 3.09, 32.03], [-7.42, -0.81, 31.96], [-6.2, 1.09, 31.92], [-3.83, 2.99, 30.17], [-4.72, 5.1, 29.64], [-5.1, 1.04, 29.93], [-3.65, -0.67, 30.08]], "relaxed_positions_A": [[-11.17, 1.29, 6.85], [-13.41, 2.58, 7.42], [-13.4, 0.0, 9.62], [-11.17, 1.29, 11.73], [-13.4, 2.58, 12.53], [-11.17, 1.29, 14.42], [-13.4, 2.58, 15.22], [-13.4, 0.0, 17.34], [-11.17, 1.29, 19.46], [-13.4, 2.58, 20.26], [-11.17, 1.29, 22.15], [-13.4, 2.58, 22.95], [-13.4, 0.03, 25.03], [-11.09, 1.29, 27.4], [-13.28, 2.77, 27.88], [-6.71, 1.29, 6.85], [-8.94, 2.58, 7.42], [-8.93, 0.0, 9.62], [-6.7, 1.29, 11.73], [-8.94, 2.58, 12.53], [-6.7, 1.29, 14.42], [-8.94, 2.58, 15.22], [-8.94, 0.0, 17.34], [-6.7, 1.29, 19.46], [-8.94, 2.58, 20.26], [-6.7, 1.29, 22.15], [-8.94, 2.58, 22.95], [-8.98, -0.07, 25.15], [-6.32, 1.22, 27.66], [-8.64, 2.51, 28.0], [-8.94, 5.16, 6.85], [-11.17, -1.29, 7.42], [-11.17, 3.87, 9.62], [-8.94, 5.16, 11.73], [-11.17, -1.29, 12.53], [-8.94, 5.16, 14.42], [-11.17, -1.29, 15.22], [-11.17, 3.87, 17.34], [-8.94, 5.16, 19.46], [-11.17, -1.29, 20.26], [-8.94, 5.16, 22.15], [-11.17, -1.29, 22.95], [-11.15, 3.83, 25.06], [-9.13, 5.07, 27.29], [-11.92, -1.05, 28.23], [-2.24, 1.29, 6.85], [-4.47, 2.58, 7.42], [-4.47, 0.0, 9.62], [-2.23, 1.29, 11.73], [-4.47, 2.58, 12.53], [-2.23, 1.29, 14.42], [-4.47, 2.58, 15.22], [-4.47, 0.0, 17.34], [-2.23, 1.29, 19.46], [-4.47, 2.58, 20.26], [-2.23, 1.29, 22.15], [-4.47, 2.58, 22.95], [-4.46, 0.03, 25.07], [-2.1, 1.34, 26.91], [-4.08, 2.77, 27.76], [-4.47, 5.16, 6.85], [-6.71, -1.29, 7.42], [-6.7, 3.87, 9.62], [-4.47, 5.16, 11.73], [-6.7, -1.29, 12.53], [-4.47, 5.16, 14.42], [-6.7, -1.29, 15.22], [-6.7, 3.87, 17.34], [-4.47, 5.16, 19.46], [-6.7, -1.29, 20.26], [-4.47, 5.16, 22.15], [-6.7, -1.29, 22.95], [-6.71, 3.86, 25.1], [-4.61, 5.22, 27.11], [-6.89, -1.39, 28.19], [-13.41, -2.58, 6.85], [-0.0, 2.58, 7.42], [-15.64, -3.86, 9.62], [-13.4, -2.58, 11.73], [0.0, 2.58, 12.53], [-13.4, -2.58, 14.42], [0.0, 2.58, 15.22], [0.0, 0.0, 17.34], [-13.4, -2.58, 19.46], [0.0, 2.58, 20.26], [-13.4, -2.58, 22.15], [0.0, 2.58, 22.95], [-0.01, 7.7, 25.01], [-13.41, -2.59, 26.79], [-15.54, -1.41, 27.85], [-0.0, 5.16, 6.85], [-2.24, 6.45, 7.42], [-2.23, 3.87, 9.62], [0.0, 5.16, 11.73], [-2.23, 6.45, 12.53], [0.0, 5.16, 14.42], [-2.23, 6.45, 15.22], [-2.23, 3.87, 17.34], [0.0, 5.16, 19.46], [-2.23, 6.45, 20.26], [0.0, 5.16, 22.15], [-2.23, 6.45, 22.95], [-2.21, 3.94, 25.04], [-0.13, 5.21, 27.46], [-2.45, 6.69, 28.0], [-11.41, 1.12, 46.93], [-1.84, 6.97, 46.1], [-1.78, 2.91, 46.02], [-0.94, 4.91, 46.58], [-14.08, 3.1, 44.81], [-5.13, 5.11, 44.94], [-15.25, 1.15, 44.79], [-14.05, -0.8, 44.73], [-0.96, 5.02, 42.94], [-2.23, 3.07, 42.99], [-2.25, 6.9, 42.94], [-11.42, 1.08, 42.89], [-13.99, -0.85, 41.1], [-15.26, 1.11, 41.08], [-4.84, 4.99, 41.08], [-14.0, 3.09, 41.05], [-11.39, 1.16, 39.26], [-2.22, 6.92, 39.22], [-2.23, 3.06, 39.23], [-0.96, 4.95, 39.2], [-13.99, 3.02, 37.4], [-4.83, 4.98, 37.38], [-15.26, 1.12, 37.38], [-14.0, -0.78, 37.35], [-0.97, 5.03, 35.56], [-2.22, 3.05, 35.52], [-2.23, 6.93, 35.53], [-11.39, 1.09, 35.5], [-14.02, -0.83, 33.7], [-15.29, 1.16, 33.61], [-4.85, 4.99, 33.65], [-13.96, 3.1, 33.64], [-11.42, 1.09, 31.82], [-2.25, 6.91, 31.87], [-2.28, 3.05, 31.82], [-1.0, 4.95, 31.68], [-14.04, 3.09, 30.17], [-14.9, -2.57, 30.53], [-15.25, 1.15, 29.85], [-13.93, -0.7, 29.89], [-6.2, 4.99, 46.93], [-12.26, -0.76, 46.1], [-12.21, 2.91, 46.02], [-11.36, 4.91, 46.58], [-8.86, -0.77, 44.81], [-15.56, -2.63, 44.94], [-10.03, 5.02, 44.79], [-8.84, 3.07, 44.73], [-11.38, -2.72, 42.94], [-12.65, 3.07, 42.99], [-12.67, -0.84, 42.94], [-6.21, 4.95, 42.89], [-8.78, 3.02, 41.1], [-10.04, 4.98, 41.08], [-15.26, -2.75, 41.08], [-8.79, -0.78, 41.05], [-6.18, 5.03, 39.26], [-12.65, -0.82, 39.22], [-12.66, 3.06, 39.23], [-11.39, -2.78, 39.2], [-8.78, -0.85, 37.4], [-15.26, -2.76, 37.38], [-10.05, 4.99, 37.38], [-8.79, 3.09, 37.35], [-11.39, -2.71, 35.56], [-12.65, 3.05, 35.52], [-12.66, -0.81, 35.53], [-6.17, 4.95, 35.5], [-8.85, 3.04, 33.76], [-10.14, 4.99, 33.56], [-15.25, -2.75, 33.69], [-8.84, -0.81, 33.71], [-6.15, 5.04, 31.79], [-12.68, -0.92, 31.84], [-12.52, 3.09, 31.85], [-11.3, -2.74, 31.53], [-8.65, -0.78, 30.09], [-10.28, 1.08, 29.74], [-9.58, 4.89, 29.81], [-8.82, 2.9, 30.32], [-0.99, 1.12, 46.93], [-7.05, 3.11, 46.1], [-7.0, -0.96, 46.02], [-6.15, 1.04, 46.58], [-3.65, 3.1, 44.81], [-10.35, 1.24, 44.94], [-4.82, 1.15, 44.79], [-3.63, -0.8, 44.73], [-6.17, 1.15, 42.94], [-7.44, -0.8, 42.99], [-7.46, 3.03, 42.94], [-1.0, 1.08, 42.89], [-3.57, -0.85, 41.1], [-4.83, 1.11, 41.08], [-10.05, 1.12, 41.08], [-3.58, 3.09, 41.05], [-0.97, 1.16, 39.26], [-7.44, 3.05, 39.22], [-7.44, -0.81, 39.23], [-6.17, 1.09, 39.2], [-3.57, 3.02, 37.4], [-10.04, 1.11, 37.38], [-4.84, 1.12, 37.38], [-3.58, -0.78, 37.35], [-6.18, 1.16, 35.56], [-7.44, -0.82, 35.52], [-7.44, 3.06, 35.53], [-0.96, 1.09, 35.5], [-3.58, -0.86, 33.73], [-4.78, 1.13, 33.71], [-10.06, 1.11, 33.66], [-3.56, 3.1, 33.68], [-1.02, 1.14, 31.89], [-7.33, 3.09, 32.03], [-7.43, -0.81, 31.97], [-6.21, 1.08, 31.91], [-3.82, 2.99, 30.17], [-4.73, 5.09, 29.62], [-5.09, 1.04, 29.94], [-3.64, -0.67, 30.09]], "largest_force_eV_per_A": 0.041}, "run_times": ["structure search with the learned potential PET-MAD and D3 (225 atoms): 342 s on 16 vCPUs (Intel Xeon).", "r²SCAN+rVV10 potentials and edges of a bulk crystal in our DFT code, 2 runs (5 to 8 atoms): 4 to 6 s each on 16 vCPUs (AMD EPYC).", "HSE06 band edges of a bulk crystal in our DFT code, 2 runs (5 to 8 atoms): 6 to 15 s each on 16 vCPUs (AMD EPYC).", "r²SCAN+rVV10 relaxation of a slab in our DFT code, 3 runs (105 to 225 atoms): 105 to 910 s each on 16 vCPUs (AMD EPYC, Intel Xeon).", "r²SCAN+rVV10 single point of a slab in our DFT code, 3 runs (105 to 225 atoms): 55 to 580 s each on 16 vCPUs (AMD EPYC, Intel Xeon)."]}